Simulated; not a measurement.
{"material": "Fm-3m NaH(100) on I4/mmm La₂O₂Te(103)", "family": "junctions of semiconductors and insulators", "design": {"substrate": "La2O2Te", "film": "NaH", "fit": 1}, "method": "One abrupt interface between two stoichiometric slabs in vacuum, at 0 K, with the film strained to the substrate. Indices are on the axes of each space group's standard setting. Each crystal was relaxed beforehand in r²SCAN+rVV10 in VASP. The learned potential PET-MAD ranked its faces and endings, and with D3 chose the arrangement, and but for magnetic metals and some other magnets set the film's thinning and inner displacements and each slab's far face, which DFT holds as they are. r²SCAN+rVV10 in our DFT code (PAW, 480 eV, dipole correction) relaxed up to 6 Å on each side of the interface, and the same atoms of each slab alone, for up to three pairs of endings. The values are those of the pair with the highest work of separation less the cost of its two cuts, which is the potential's less what the bare slabs gain in DFT. Band edges are those of the unstrained bulk crystals in HSE06, plus any spin–orbit shift from r²SCAN in VASP, lined up by the atoms' potentials in each slab's middle, and followed to the interface along any field there.", "check_against_measurements": {"summary": "The valence offsets were compared with published measurements on 103 pairs, whatever face was measured, and the conduction offsets on 40, many of them derived from measured gaps. They were 0.91 and 0.93 eV off (root mean square). Half of the valence offsets were within 0.38 eV, but 19 missed by over 1 eV, and the worst by 3.9 eV. Sorted afterwards, those with a face that is said to be made neutral by a partly filled plane, or with a warning of a field, did no better than predicting no change, and those with a gap of over 6 eV were about 1.2 eV off. The work and the dipole are unchecked. About a fifth of the library was added after this comparison: most of its magnets, ordered alloys and semimetals, every crystal of over 24 atoms, and those with Pr, Nd or a noble gas.", "properties": {"valence offset": {"bar": "missed, with a mean error in a change of 0.92 eV, against a bar of 0.35 and 1.76 for predicting no change", "least_change_taken_as_resolved": "0.95 eV"}, "conduction offset": {"bar": "missed, with a mean error in a change of 0.70 eV, against a bar of 0.35 and 1.42 for predicting no change", "least_change_taken_as_resolved": "0.95 eV"}}}, "known_limit": "Our DFT code often warns that a k-mesh, which is shifted off Γ, lacks the crystal's symmetry. For 107 bulk crystals with that warning, the HSE06 gaps were within 0.1 eV of VASP's. Its effect on the slabs is untested.", "warnings": ["Nothing tests how far the two crystals would react in time, or whether this interface could be grown. Other faces, endings or oxygen contents can give very different values."], "substrate": {"formula": "La2O2Te", "space_group": "I4/mmm", "lattice_lengths_A": [4.113, 4.113, 13.07], "face": "(103)", "cells_in_the_ending": 1, "outer_planes_before_relaxing": "O, La₂Te at 0.7 Å, O at 1.5 Å, O at 3.0 Å", "on_the_relaxed_bare_face": "each element's outermost atom lies at a depth of 0.0 Å for O, 0.7 Å for Te and 0.7 Å for La", "hse06_gap_eV": 2.62, "r2scan_rvv10_gap_without_spin_orbit_coupling_eV": 2.46, "spin_orbit_coupling_included": true, "bare_ionisation_energy_eV": 4.29, "bare_electron_affinity_eV": 1.67}, "film": {"formula": "NaH", "space_group": "Fm-3m", "lattice_lengths_A": [4.759, 4.759, 4.759], "face": "(100)", "cells_in_the_ending": 1, "outer_planes_before_relaxing": "NaH, NaH at 2.4 Å", "on_the_relaxed_bare_face": "each element's outermost atom lies at a depth of 0.0 Å for H and 0.0 Å for Na", "note": "The lattice lengths are the unstrained crystal's, and the bare levels the strained film's.", "hse06_gap_eV": 4.9, "r2scan_rvv10_gap_without_spin_orbit_coupling_eV": 4.4, "spin_orbit_coupling_included": false, "bare_ionisation_energy_eV": 4.94, "bare_electron_affinity_eV": 0.04}, "fit": "10 cells of NaH(100) on 3 of La₂O₂Te(103), with [010] along [3-1-1], in 110.9 Å² and 265 atoms; the film is strained by +1.8% and −3.8% in the plane and +0.5% along its normal", "values": {"valence_offset_eV": -1.44, "conduction_offset_eV": 0.84, "work_of_separation_J_per_m2": 0.51, "shortest_distance_across_A": 2.32, "interface_dipole_eV": -0.79, "alignment": "straddling (type I), with the lower conduction edge in La₂O₂Te and the higher valence edge in La₂O₂Te"}, "standard_errors": {}, "definitions": {"valence_offset_eV": "The film's valence edge less the substrate's.", "conduction_offset_eV": "The film's conduction edge less the substrate's.", "work_of_separation_J_per_m2": "The energy to part the interface into two relaxed slabs, with the film still strained.", "shortest_distance_across_A": "The shortest distance between an atom of the substrate and one of the film.", "interface_dipole_eV": "How far joining raises the film's levels against the substrate's, from where a common vacuum level puts them."}, "search": ["the learned potential PET-MAD, with D3's dispersion, relaxed 32 placings, and has a work of separation of 0.66 J/m² for this one", "La₂O₂Te ends, before relaxing and in one cell of its face, in O, La₂Te at 0.7 Å, O at 1.5 Å, O at 3.0 Å", "NaH ends, before relaxing and in one cell of its face, in NaH, NaH at 2.4 Å"], "other_endings": [], "bonding": "shortest distance across 2.32 Å (Na–O, the film's atom first); contacts within 1.17 times their covalent radii and 0.7 Å of both atoms' shortest: Na–O 2.7 per nm² at 2.32–2.59 Å, H–La 2.7 per nm² at 2.67–2.74 Å, Na–Te 4.5 per nm² at 3.26–3.54 Å, Na–La 1.8 per nm² at 3.34–3.55 Å", "structure": {"cell_A": [[2.056, 8.987, 0.0], [-12.339, 0.0, 0.0], [0.0, 0.0, 51.2]], "symbols": "O La Te La O O La Te La O O La Te La O O La Te La O O La Te La O O La Te La O O La Te La O O La Te La O O La Te La O O La Te La O O La Te La O O La Te La O O La Te La O O La Te La O O La Te La O O La Te La O O La Te La O O La Te La O O La Te La O O La Te La O O La Te La O Na H Na H Na H Na H Na H Na H Na H Na H Na H Na H Na H Na H Na H Na H Na H Na H Na H Na H Na H Na H Na H Na H Na H Na H Na H Na H Na H Na H Na H Na H Na H Na H Na H Na H Na H Na H Na H Na H Na H Na H Na H Na H Na H Na H Na H Na H Na H Na H Na H Na H Na H Na H Na H Na H Na H Na H Na H Na H Na H Na H Na H Na H Na H Na H Na H Na H Na H Na H Na H Na H Na H Na H Na H Na H Na H Na H Na H Na H Na H Na H", "substrate_atoms": 105, "positions_from_the_learned_potential_A": [[-6.17, 4.05, 6.51], [-6.17, 1.77, 7.18], [-6.18, 7.93, 7.18], [-8.23, 4.91, 7.21], [-8.23, 2.67, 7.92], [-6.17, 1.33, 9.44], [-8.23, 8.0, 10.04], [-6.17, 5.1, 10.12], [-8.23, 2.17, 10.28], [-6.17, 8.9, 10.9], [-8.23, 7.51, 12.38], [-8.23, 5.23, 13.06], [-6.17, 2.31, 13.13], [-6.17, 8.38, 13.2], [-6.17, 6.09, 13.88], [-8.23, 4.68, 15.37], [-8.23, 2.4, 16.05], [-8.23, 8.47, 16.12], [-6.17, 5.55, 16.19], [-6.17, 3.27, 16.87], [-8.23, 1.86, 18.36], [-6.17, 8.57, 19.04], [-8.23, 5.65, 19.11], [-6.17, 2.73, 19.18], [-6.17, 0.45, 19.86], [-6.17, 8.04, 21.34], [-6.19, 5.78, 21.97], [-8.23, 2.84, 22.13], [-8.23, 8.93, 22.18], [-8.23, 6.64, 22.81], [-6.2, 5.28, 24.32], [-6.16, 3.03, 25.03], [-8.24, 0.0, 25.11], [-8.22, 6.16, 25.1], [-8.25, 3.84, 25.78], [-2.06, 4.05, 6.51], [-2.06, 1.77, 7.18], [-2.06, 7.93, 7.18], [-4.12, 4.91, 7.21], [-4.11, 2.67, 7.92], [-2.06, 1.33, 9.44], [-4.12, 8.0, 10.04], [-2.06, 5.1, 10.12], [-4.11, 2.17, 10.28], [-2.06, 8.9, 10.9], [-4.11, 7.51, 12.38], [-4.11, 5.23, 13.06], [-2.06, 2.31, 13.13], [-2.06, 8.38, 13.2], [-2.06, 6.09, 13.88], [-4.11, 4.68, 15.37], [-4.11, 2.4, 16.05], [-4.11, 8.47, 16.12], [-2.06, 5.55, 16.19], [-2.06, 3.27, 16.87], [-4.11, 1.86, 18.36], [-2.06, 8.57, 19.04], [-4.11, 5.65, 19.11], [-2.06, 2.73, 19.18], [-2.06, 0.45, 19.86], [-2.05, 8.05, 21.34], [-2.05, 5.78, 21.97], [-4.12, 2.86, 22.12], [-4.11, 8.93, 22.17], [-4.12, 6.64, 22.77], [-2.05, 5.29, 24.35], [-2.08, 3.08, 25.05], [-4.11, 0.02, 25.05], [-4.14, 6.18, 25.06], [-4.16, 3.93, 25.7], [-10.28, 4.05, 6.51], [-10.29, 1.77, 7.18], [-10.29, 7.93, 7.18], [-0.01, 4.91, 7.21], [-0.0, 2.67, 7.92], [-10.28, 1.33, 9.44], [-0.0, 8.0, 10.04], [-10.28, 5.1, 10.12], [-0.0, 2.17, 10.28], [-10.28, 8.9, 10.9], [0.0, 7.51, 12.38], [-0.0, 5.23, 13.06], [-10.28, 2.31, 13.13], [-10.28, 8.38, 13.2], [-10.28, 6.09, 13.88], [-0.0, 4.68, 15.37], [-0.0, 2.4, 16.05], [-0.0, 8.47, 16.12], [-10.28, 5.55, 16.19], [-10.28, 3.27, 16.87], [-0.0, 1.86, 18.36], [-10.28, 8.57, 19.04], [0.0, 5.65, 19.11], [-10.28, 2.73, 19.18], [-10.28, 0.45, 19.86], [-10.28, 8.04, 21.34], [-10.28, 5.78, 21.98], [-0.01, 2.86, 22.1], [0.0, 8.94, 22.18], [0.01, 6.63, 22.81], [-10.27, 5.26, 24.34], [-10.27, 3.0, 25.01], [-0.02, 0.02, 25.03], [0.03, 6.12, 25.09], [0.0, 3.83, 25.68], [-5.22, 1.95, 44.67], [-2.86, 1.5, 44.69], [-7.58, 2.4, 42.29], [-5.22, 1.95, 42.29], [-5.22, 1.95, 39.91], [-4.71, 4.19, 39.91], [-2.86, 1.5, 37.52], [-5.22, 1.95, 37.52], [-5.22, 1.95, 35.13], [-3.68, 8.69, 35.13], [-2.86, 1.5, 32.74], [-5.22, 1.95, 32.74], [-5.29, 1.95, 30.33], [-2.95, 1.52, 30.36], [-2.9, 1.29, 27.96], [-5.58, 2.1, 27.69], [-7.07, 4.64, 44.67], [-4.71, 4.19, 44.69], [-9.43, 5.1, 42.29], [-7.07, 4.65, 42.29], [-7.07, 4.64, 39.91], [-6.56, 6.89, 39.91], [-4.71, 4.19, 37.52], [-7.07, 4.64, 37.52], [-7.07, 4.64, 35.13], [-7.59, 2.39, 35.13], [-4.71, 4.19, 32.74], [-7.07, 4.64, 32.74], [-7.02, 4.65, 30.34], [-4.64, 4.21, 30.31], [-4.63, 4.15, 27.95], [-6.87, 4.84, 28.03], [-4.19, 6.44, 44.67], [-1.83, 5.99, 44.69], [-6.55, 6.89, 42.29], [-4.19, 6.45, 42.29], [-4.19, 6.44, 39.91], [-3.68, 8.69, 39.91], [-1.83, 5.99, 37.52], [-4.19, 6.44, 37.52], [-4.19, 6.44, 35.13], [-4.71, 4.19, 35.13], [-1.83, 5.99, 32.74], [-4.19, 6.44, 32.74], [-4.18, 6.47, 30.41], [-1.85, 5.94, 30.39], [-1.81, 6.07, 28.15], [-4.08, 6.5, 27.69], [-8.1, 0.15, 44.67], [-3.69, 8.69, 44.69], [-10.46, 0.6, 42.29], [-8.1, 0.16, 42.29], [-8.1, 0.15, 39.91], [-7.59, 2.39, 39.91], [-3.68, 8.69, 37.52], [-8.1, 0.15, 37.52], [-8.1, 0.15, 35.13], [-6.56, 6.89, 35.13], [-3.68, 8.69, 32.74], [-8.1, 0.15, 32.74], [-8.11, 0.19, 30.46], [-3.68, 8.69, 30.35], [-3.79, 8.83, 27.77], [-8.17, 0.21, 28.37], [-9.95, 2.84, 44.67], [-7.59, 2.4, 44.69], [0.03, 3.3, 42.29], [-9.95, 2.85, 42.29], [-9.95, 2.84, 39.91], [-9.44, 5.09, 39.91], [-7.59, 2.39, 37.52], [-9.95, 2.84, 37.52], [-9.95, 2.84, 35.13], [-10.47, 0.6, 35.13], [-7.59, 2.39, 32.74], [-9.95, 2.84, 32.74], [-9.99, 2.79, 30.39], [-7.64, 2.48, 30.37], [-7.83, 2.38, 27.86], [-10.14, 2.75, 27.65], [0.54, 5.54, 44.67], [-9.44, 5.09, 44.69], [-1.82, 6.0, 42.29], [0.54, 5.55, 42.29], [0.54, 5.54, 39.91], [1.05, 7.79, 39.91], [-9.44, 5.09, 37.52], [0.54, 5.54, 37.52], [0.54, 5.54, 35.13], [0.02, 3.29, 35.13], [-9.44, 5.09, 32.74], [0.54, 5.54, 32.74], [0.56, 5.57, 30.37], [-9.45, 5.06, 30.28], [-9.35, 4.98, 28.0], [0.6, 5.74, 27.76], [-8.92, 7.34, 44.67], [-6.56, 6.89, 44.69], [1.06, 7.79, 42.29], [-8.92, 7.35, 42.29], [-8.92, 7.34, 39.91], [-10.47, 0.6, 39.91], [-6.56, 6.89, 37.52], [-8.92, 7.34, 37.52], [-8.92, 7.34, 35.13], [-9.44, 5.09, 35.13], [-6.56, 6.89, 32.74], [-8.92, 7.34, 32.74], [-8.89, 7.33, 30.38], [-6.53, 6.89, 30.44], [-6.44, 7.04, 28.11], [-8.75, 7.12, 27.7], [-0.49, 1.05, 44.67], [-10.47, 0.6, 44.69], [-2.85, 1.5, 42.29], [-0.49, 1.06, 42.29], [-0.49, 1.05, 39.91], [0.02, 3.29, 39.91], [-10.47, 0.6, 37.52], [-0.49, 1.05, 37.52], [-0.49, 1.05, 35.13], [1.05, 7.79, 35.13], [-10.47, 0.6, 32.74], [-0.49, 1.05, 32.74], [-0.48, 1.05, 30.4], [-10.51, 0.58, 30.38], [-10.49, 0.47, 27.76], [-0.58, 1.1, 28.25], [-2.34, 3.74, 44.67], [0.02, 3.3, 44.69], [-4.7, 4.2, 42.29], [-2.34, 3.75, 42.29], [-2.34, 3.74, 39.91], [-1.83, 5.99, 39.91], [0.02, 3.29, 37.52], [-2.34, 3.74, 37.52], [-2.34, 3.74, 35.13], [-2.86, 1.5, 35.13], [0.02, 3.29, 32.74], [-2.34, 3.74, 32.74], [-2.33, 3.69, 30.37], [0.05, 3.36, 30.34], [-0.01, 3.25, 27.92], [-2.27, 3.63, 27.78], [-1.31, 8.24, 44.67], [1.04, 7.79, 44.69], [-3.67, 8.69, 42.29], [-1.31, 8.25, 42.29], [-1.31, 8.24, 39.91], [-2.86, 1.5, 39.91], [1.05, 7.79, 37.52], [-1.31, 8.24, 37.52], [-1.31, 8.24, 35.13], [-1.83, 5.99, 35.13], [1.05, 7.79, 32.74], [-1.31, 8.24, 32.74], [-1.32, 8.25, 30.43], [1.13, 7.76, 30.4], [1.12, 7.93, 28.01], [-1.2, 8.14, 28.27]], "relaxed_positions_A": [[-6.17, 4.05, 6.51], [-6.17, 1.77, 7.18], [-6.18, 7.93, 7.18], [-8.23, 4.91, 7.21], [-8.23, 2.67, 7.92], [-6.17, 1.33, 9.44], [-8.23, 8.0, 10.04], [-6.17, 5.1, 10.12], [-8.23, 2.17, 10.28], [-6.17, 8.9, 10.9], [-8.23, 7.51, 12.38], [-8.23, 5.23, 13.06], [-6.17, 2.31, 13.13], [-6.17, 8.38, 13.2], [-6.17, 6.09, 13.88], [-8.23, 4.68, 15.37], [-8.23, 2.4, 16.05], [-8.23, 8.47, 16.12], [-6.17, 5.55, 16.19], [-6.17, 3.27, 16.87], [-8.23, 1.86, 18.36], [-6.17, 8.57, 19.04], [-8.23, 5.65, 19.11], [-6.17, 2.73, 19.18], [-6.17, 0.45, 19.86], [-6.17, 8.02, 21.34], [-6.18, 5.74, 21.98], [-8.22, 2.82, 22.13], [-8.23, 8.9, 22.18], [-8.23, 6.6, 22.81], [-6.2, 5.23, 24.34], [-6.15, 2.98, 25.06], [-8.24, -0.04, 25.11], [-8.22, 6.11, 25.11], [-8.26, 3.79, 25.81], [-2.06, 4.05, 6.51], [-2.06, 1.77, 7.18], [-2.06, 7.93, 7.18], [-4.12, 4.91, 7.21], [-4.11, 2.67, 7.92], [-2.06, 1.33, 9.44], [-4.12, 8.0, 10.04], [-2.06, 5.1, 10.12], [-4.11, 2.17, 10.28], [-2.06, 8.9, 10.9], [-4.11, 7.51, 12.38], [-4.11, 5.23, 13.06], [-2.06, 2.31, 13.13], [-2.06, 8.38, 13.2], [-2.06, 6.09, 13.88], [-4.11, 4.68, 15.37], [-4.11, 2.4, 16.05], [-4.11, 8.47, 16.12], [-2.06, 5.55, 16.19], [-2.06, 3.27, 16.87], [-4.11, 1.86, 18.36], [-2.06, 8.57, 19.04], [-4.11, 5.65, 19.11], [-2.06, 2.73, 19.18], [-2.06, 0.45, 19.86], [-2.06, 8.02, 21.34], [-2.05, 5.75, 21.98], [-4.12, 2.85, 22.12], [-4.11, 8.91, 22.18], [-4.12, 6.6, 22.78], [-2.06, 5.25, 24.37], [-2.07, 3.02, 25.05], [-4.1, -0.01, 25.03], [-4.14, 6.13, 25.08], [-4.16, 3.87, 25.73], [-10.28, 4.05, 6.51], [-10.29, 1.77, 7.18], [-10.29, 7.93, 7.18], [-0.01, 4.91, 7.21], [-0.0, 2.67, 7.92], [-10.28, 1.33, 9.44], [-0.0, 8.0, 10.04], [-10.28, 5.1, 10.12], [-0.0, 2.17, 10.28], [-10.28, 8.9, 10.9], [0.0, 7.51, 12.38], [0.0, 5.23, 13.06], [-10.28, 2.31, 13.13], [-10.28, 8.38, 13.2], [-10.28, 6.09, 13.88], [0.0, 4.68, 15.37], [0.0, 2.4, 16.05], [0.0, 8.47, 16.12], [-10.28, 5.55, 16.19], [-10.28, 3.27, 16.87], [0.0, 1.86, 18.36], [-10.28, 8.57, 19.04], [0.0, 5.65, 19.11], [-10.28, 2.73, 19.18], [-10.28, 0.45, 19.86], [-10.28, 8.01, 21.33], [-10.28, 5.74, 21.99], [-0.01, 2.84, 22.1], [0.0, 8.9, 22.19], [0.01, 6.59, 22.8], [-10.27, 5.22, 24.36], [-10.26, 2.94, 25.03], [-0.02, -0.02, 25.01], [0.03, 6.07, 25.1], [-0.0, 3.77, 25.7], [-5.22, 1.95, 44.8], [-2.86, 1.5, 44.81], [-7.58, 2.4, 42.42], [-5.22, 1.96, 42.41], [-5.22, 1.95, 40.04], [-4.71, 4.19, 40.04], [-2.86, 1.5, 37.65], [-5.22, 1.95, 37.65], [-5.22, 1.95, 35.26], [-3.68, 8.69, 35.26], [-2.86, 1.5, 32.87], [-5.22, 1.95, 32.87], [-5.3, 1.94, 30.4], [-2.93, 1.52, 30.46], [-2.9, 1.3, 28.05], [-5.58, 2.07, 27.72], [-7.07, 4.64, 44.8], [-4.71, 4.2, 44.81], [-9.43, 5.1, 42.42], [-7.07, 4.65, 42.41], [-7.07, 4.64, 40.04], [-6.56, 6.89, 40.04], [-4.71, 4.19, 37.65], [-7.07, 4.64, 37.65], [-7.07, 4.64, 35.26], [-7.59, 2.4, 35.26], [-4.71, 4.19, 32.87], [-7.07, 4.64, 32.87], [-7.02, 4.65, 30.41], [-4.65, 4.2, 30.38], [-4.62, 4.13, 27.99], [-6.85, 4.84, 28.04], [-4.19, 6.44, 44.8], [-1.83, 5.99, 44.81], [-6.55, 6.9, 42.42], [-4.19, 6.45, 42.41], [-4.19, 6.44, 40.04], [-3.68, 8.69, 40.04], [-1.83, 5.99, 37.65], [-4.19, 6.44, 37.65], [-4.19, 6.44, 35.26], [-4.71, 4.19, 35.26], [-1.83, 5.99, 32.87], [-4.19, 6.44, 32.87], [-4.18, 6.47, 30.48], [-1.84, 5.94, 30.48], [-1.82, 6.05, 28.22], [-4.07, 6.48, 27.72], [-8.1, 0.15, 44.8], [-3.68, 8.69, 44.81], [-10.46, 0.6, 42.42], [-8.1, 0.16, 42.41], [-8.1, 0.15, 40.04], [-7.59, 2.4, 40.04], [-3.68, 8.69, 37.65], [-8.1, 0.15, 37.65], [-8.1, 0.15, 35.26], [-6.56, 6.89, 35.26], [-3.68, 8.69, 32.87], [-8.1, 0.15, 32.87], [-8.11, 0.19, 30.54], [-3.68, 8.69, 30.47], [-3.77, 8.81, 27.79], [-8.16, 0.19, 28.43], [-9.95, 2.85, 44.8], [-7.59, 2.4, 44.81], [0.03, 3.3, 42.42], [-9.95, 2.85, 42.41], [-9.95, 2.85, 40.04], [-9.44, 5.09, 40.04], [-7.59, 2.4, 37.65], [-9.95, 2.85, 37.65], [-9.95, 2.85, 35.26], [-10.46, 0.6, 35.26], [-7.59, 2.4, 32.87], [-9.95, 2.85, 32.87], [-9.99, 2.78, 30.45], [-7.63, 2.47, 30.45], [-7.83, 2.36, 27.92], [-10.13, 2.73, 27.72], [0.54, 5.54, 44.8], [-9.44, 5.09, 44.81], [-1.82, 6.0, 42.42], [0.54, 5.55, 42.41], [0.54, 5.54, 40.04], [1.05, 7.79, 40.04], [-9.44, 5.09, 37.65], [0.54, 5.54, 37.65], [0.54, 5.54, 35.26], [0.02, 3.3, 35.26], [-9.44, 5.09, 32.87], [0.54, 5.54, 32.87], [0.56, 5.57, 30.44], [-9.44, 5.06, 30.35], [-9.33, 4.94, 28.04], [0.57, 5.74, 27.77], [-8.92, 7.34, 44.8], [-6.56, 6.89, 44.81], [1.06, 7.79, 42.42], [-8.92, 7.35, 42.41], [-8.92, 7.34, 40.04], [-10.46, 0.6, 40.04], [-6.56, 6.89, 37.65], [-8.92, 7.34, 37.65], [-8.92, 7.34, 35.26], [-9.44, 5.09, 35.26], [-6.56, 6.89, 32.87], [-8.92, 7.34, 32.87], [-8.89, 7.33, 30.45], [-6.53, 6.88, 30.51], [-6.43, 7.04, 28.17], [-8.76, 7.1, 27.73], [-0.49, 1.05, 44.8], [-10.47, 0.6, 44.81], [-2.85, 1.5, 42.42], [-0.49, 1.06, 42.41], [-0.49, 1.05, 40.04], [0.02, 3.3, 40.04], [-10.46, 0.6, 37.65], [-0.49, 1.05, 37.65], [-0.49, 1.05, 35.26], [1.05, 7.79, 35.26], [-10.46, 0.6, 32.87], [-0.49, 1.05, 32.87], [-0.48, 1.05, 30.48], [-10.5, 0.57, 30.49], [-10.5, 0.44, 27.79], [-0.55, 1.08, 28.31], [-2.34, 3.74, 44.8], [0.02, 3.3, 44.81], [-4.7, 4.2, 42.42], [-2.34, 3.75, 42.41], [-2.34, 3.74, 40.04], [-1.83, 5.99, 40.04], [0.02, 3.3, 37.65], [-2.34, 3.74, 37.65], [-2.34, 3.74, 35.26], [-2.86, 1.5, 35.26], [0.02, 3.3, 32.87], [-2.34, 3.74, 32.87], [-2.32, 3.69, 30.45], [0.05, 3.35, 30.42], [-0.01, 3.25, 27.97], [-2.26, 3.64, 27.86], [-1.31, 8.24, 44.8], [1.05, 7.79, 44.81], [-3.67, 8.69, 42.42], [-1.31, 8.25, 42.41], [-1.31, 8.24, 40.04], [-2.86, 1.5, 40.04], [1.05, 7.79, 37.65], [-1.31, 8.24, 37.65], [-1.31, 8.24, 35.26], [-1.83, 5.99, 35.26], [1.05, 7.79, 32.87], [-1.31, 8.24, 32.87], [-1.32, 8.25, 30.52], [1.11, 7.75, 30.48], [1.12, 7.92, 28.05], [-1.26, 8.16, 28.35]], "largest_force_eV_per_A": 0.02}, "run_times": ["structure search with the learned potential PET-MAD and D3 (265 atoms): 274 s on 16 vCPUs (AMD EPYC).", "r²SCAN+rVV10 potentials and edges of a bulk crystal in our DFT code, 2 runs (2 to 5 atoms): 5 to 6 s each on 16 vCPUs (AMD EPYC).", "HSE06 band edges of a bulk crystal in our DFT code, 2 runs (2 to 5 atoms): 4 to 17 s each on 16 vCPUs (AMD EPYC, Intel Xeon).", "r²SCAN+rVV10 relaxation of a slab in our DFT code, 3 runs (105 to 265 atoms): 62 to 433 s each on 16 vCPUs (AMD EPYC).", "r²SCAN+rVV10 single point of a slab in our DFT code, 3 runs (105 to 265 atoms): 69 to 618 s each on 16 vCPUs (AMD EPYC, Intel Xeon)."]}